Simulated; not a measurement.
{"formula": "CeSCl", "space_group": "P2_1/c", "property": "band gap", "method": {"name": "HSE06, without phonons or spin–orbit coupling", "program": "dft", "known_error": "We have no test on such magnets, and in our tests on 44 magnetic insulators of 3d metals HSE06 missed the measured gap by 0.7 eV on average."}, "notes": ["Coordinates of k are in the reciprocal axes of the conventional cell.", "The remaining notes are on the crystal's structure and ground state.", "r²SCAN leaves the 4f electron of trivalent Ce at the Fermi level, which can make an insulator a metal. A partly filled 4f shell has several states in r²SCAN, and a calculation can end in one that is up to 0.1 eV per atom above the lowest.", "r²SCAN+rVV10 can choose the wrong magnetic order, or give one to a crystal that really has none."], "caution": "The crystal's structure or ground state is in some doubt; see the notes after the results.", "structure": {"cell": {"a": 6.974, "b": 6.854, "c": 7.072, "beta": 102.11}, "sites": [["Ce", "4e", 0.193, 0.0395, 0.293], ["S", "4e", 0.0562, 0.7478, 0.5127], ["Cl", "4e", 0.4533, 0.202, 0.6355]], "relaxed_in": "r²SCAN+rVV10", "starting_structure": "a guess, made by putting other elements into another crystal's structure, and relaxing or resizing it with learned potentials"}, "values": {"band_gap_eV": 3.41, "gap_type": "direct", "valence_top_at": "zone-boundary point k = (0.5, 0, 0)", "conduction_bottom_at": "zone-boundary point k = (0.5, 0, 0)", "least_direct_gap_eV": 3.41}, "ground_state": {"method": "r²SCAN+rVV10", "program": "dft", "energy_above_hull_meV_per_atom": 10, "band_gap_eV": 0.86, "magnetic_order": "ferromagnetic", "kind_of_order_is_decided_in_this_method": false}, "notes_on_the_results": {"notes": ["Both edges belong to the majority spin.", "The valence bands are as high at Γ, to within 0.01 eV.", "The remaining notes are on the crystal's structure and ground state.", "The magnetic order is undecided, since the lowest states are too close to rank with confidence."]}, "run_times": {"this_property": ["HSE06 single point with band energies (12 atoms, 3×3×3 k-mesh, bands at 8 k-points, spin-polarised): 33 min on 16 vCPUs (Intel Xeon)."]}}